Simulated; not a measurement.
{"formula": "Lu5Y11O24", "space_group": "P1", "property": "band gap", "method": {"name": "HSE06, without phonons or spin–orbit coupling, but for the values that name the coupling", "program": "dft"}, "notes": ["HSE06's band edges were sought on its k-mesh, at points where the ground state's bands lie at or near their edges, and where its own levels pointed to a narrower gap. So a place that symmetry doesn't fix is usually taken from those bands, and is only rough.", "The change that spin–orbit coupling makes to the gap is from HSE06 made self-consistent with it.", "Coordinates of k are in the reciprocal axes of the conventional cell."], "values": {"band_gap_eV": 5.58, "gap_type": "indirect, but nearly direct", "valence_top_at": "near k = (0.17, 0.12, −0.13)", "conduction_bottom_at": "Γ", "least_direct_gap_eV": 5.59, "least_direct_gap_at": "Γ", "band_gap_with_spin_orbit_eV": 5.56, "valence_top_with_spin_orbit_at": "near k = (0.12, 0.17, −0.12)", "least_direct_gap_with_spin_orbit_eV": 5.57}, "structure": {"cell": {"a": 9.115, "b": 9.115, "c": 9.115, "alpha": 109.45, "beta": 109.45, "gamma": 109.4}, "sites": [["Lu", "1a", 0, 0, 0], ["Lu", "1a", 0.0328, 0.2825, 0.8169], ["Lu", "1a", 0.2815, 0.8155, 0.0325], ["Lu", "1a", 0.4669, 0.7828, 0.7516], ["Lu", "1a", 0.5298, 0.2812, 0.3147], ["Y", "1a", 0.2167, 0.2501, 0.5328], ["Y", "1a", 0.2493, 0.5306, 0.283], ["Y", "1a", 0.2503, 0.0333, 0.7861], ["Y", "1a", 0.4978, 0.5647, 0.0641], ["Y", "1a", 0.4998, 0.0636, 0.5643], ["Y", "1a", 0.717, 0.7511, 0.5342], ["Y", "1a", 0.7473, 0.0324, 0.2807], ["Y", "1a", 0.7506, 0.5329, 0.7824], ["Y", "1a", 0.782, 0.3127, 0.0326], ["Y", "1a", 0.9677, 0.7827, 0.2491], ["Y", "1a", 0.9994, 0.5007, 0.5035], ["O", "1a", 0.0117, 0.2587, 0.0535], ["O", "1a", 0.0208, 0.5737, 0.2941], ["O", "1a", 0.0229, 0.763, 0.0204], ["O", "1a", 0.2082, 0.7625, 0.7557], ["O", "1a", 0.2177, 0.9899, 0.513], ["O", "1a", 0.2339, 0.5641, 0.0402], ["O", "1a", 0.2641, 0.5053, 0.5282], ["O", "1a", 0.2806, 0.0761, 0.058], ["O", "1a", 0.2895, 0.3028, 0.8152], ["O", "1a", 0.477, 0.486, 0.2706], ["O", "1a", 0.4789, 0.3035, 0.5402], ["O", "1a", 0.4873, 0.8014, 0.512], ["O", "1a", 0.5052, 0.0184, 0.3097], ["O", "1a", 0.5179, 0.7932, 0.0088], ["O", "1a", 0.5205, 0.0599, 0.8253], ["O", "1a", 0.7062, 0.52, 0.0094], ["O", "1a", 0.7186, 0.7767, 0.7992], ["O", "1a", 0.7342, 0.262, 0.2416], ["O", "1a", 0.7602, 0.8047, 0.3249], ["O", "1a", 0.7842, 0.2921, 0.7715], ["O", "1a", 0.7892, 0.5424, 0.5531], ["O", "1a", 0.9763, 0.27, 0.5562], ["O", "1a", 0.9788, 0.0036, 0.7436], ["O", "1a", 0.9885, 0.0451, 0.2478]], "relaxed_in": "r²SCAN", "starting_structure": "a guess, made by putting other elements into another crystal's structure, and relaxing or resizing it with learned potentials"}, "ground_state": {"method": "r²SCAN", "program": "dft", "energy_above_hull_meV_per_atom": 2, "band_gap_eV": 4.46, "magnetic_order": "none"}, "notes_on_the_results": {"notes": ["At their nearest, the two edges' k-points lie 0.18 Å⁻¹ apart."], "on_the_method": {"known_error": "In our tests on crystals other than halides to which it gave 4 to 6 eV, HSE06 missed 14 measured band gaps by 0.4 eV on average, nearly always too narrow, and 28 edges of absorption by as much, either way."}}, "run_times": {"this_property": ["HSE06 single point with band energies (40 atoms, 2×2×2 k-mesh, bands at 1 k-point): 54 s on 32 vCPUs (AMD EPYC).", "HSE06 single point with band energies (40 atoms, 8 k-points, bands at 5 k-points): 3.0 min on 16 vCPUs (AMD EPYC).", "r²SCAN+SOC single point with band energies (40 atoms, 18 k-points, with a search for the band edges over many further k-points): 97 s on 16 vCPUs (AMD EPYC).", "HSE06+SOC single point with band energies (40 atoms, 8 k-points, bands at 2 k-points): 26 min on 8 vCPUs (AMD EPYC).", "Together these used 5.2 vCPU-hours."]}}